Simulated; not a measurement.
{"reaction": "Al(CH3CH(CH3)O)(CH3)2 + Si(OH)(OSiH3)3 → Al(CH3CH(CH3)O)(CH3)(OH) + Si(CH3)(OSiH3)3", "site": "Si(OH)(OSiH3)3 stands for a lone silanol. The surface is silica.", "what": "Exchange. It breaks Al–C and Si–O, and makes Al–O and Si–C.", "abbreviations": {"CH3CH(CH3)O": "isopropoxide"}, "about": "In area-selective deposition, unwanted growth often starts at a few sites or flaws of the surface that should stay bare. This is one first reaction at such a site, of a precursor, a fragment of one, an inhibitor, a co-reactant or a by-product. The second reactant is a small molecule that stands for one site of a surface, and its other groups only cap the bonds that would go on into the solid. It's free in the gas, so it lacks the solid's stiffness, crowding and neighbouring sites, and a cap that bends round and binds can set a value or a trend. Each molecule is taken as a monomer, though some dimerise, as many of Al's do. The entropies and rates are those of two free molecules, so they don't give a chance of sticking to a surface. The reaction was listed by rule, so the same pair may react faster in another way, and its molecules may never have been made. A complex may be held by a cap, and needn't be the lowest. Formulas show which atoms were joined at the start, and no multiple bonds.", "method": {"program": "PySCF 2.15.1, in Gaussian basis sets with density fitting. Elements beyond Kr have scalar-relativistic core potentials, and lighter ones no relativity.", "search": "The learned potential OrbMol-v2 searched each molecule's shapes, conformers and spins. It sought the path from random guesses with the bonds half made, and by drawing the free molecules together, and followed each saddle down on both sides. Isomers of one complex are taken to interconvert freely.", "structures": "The lowest few forms of each molecule and the lowest path's saddles were relaxed in ωB97X-D3(BJ), in def2-TZVP with def2-SVP on C and H. So were that path's intermediates, and the reactants' complex and the deepest one where the potential binds them by over 34 kJ/mol, in one whole spin. That functional also gave the harmonic vibrations (by finite differences), the dipoles, the Mayer bond orders and the Hirshfeld charges, whose free atoms are spherical, spin-restricted Hartree–Fock ones.", "energies": "Single points on those structures in def2-TZVPD, with no counterpoise correction. ωB97M-V is the main method, and each molecule has the spin that is lowest in it. Open shells are unrestricted, and so is a singlet saddle, pair's complex or molecule with a partly filled d shell, where ωB97X-D3(BJ) finds that lower. Those states were tested for stability only in that functional, from which the others start. The d⁰ molecules of Cr, Ru and Os were tested too, unless a doubt says otherwise, but are taken as open shells only where all four functionals prefer that by 8 kJ/mol or more, since exact exchange favours it. Other singlet molecules are restricted and untested. r²SCAN has no exact exchange, and usually puts barriers too low. Spin–orbit coupling is left out, but for the levels of free O, OH and halogen atoms, which are from separate first-order PBE0 runs in our DFT code.", "CCSD(T)": "On restricted Hartree–Fock orbitals with a frozen core, in def2-TZVPP, plus MP2's change on going to def2-QZVPP. It isn't extrapolated to a complete basis. Transition metals' outer s and p shells, and the d shells of Ga to Br and In to I, are correlated in these valence bases with no counterpoise correction, which overbinds their saddles and complexes (by up to 26 kJ/mol, or 39%, in a few tests in MP2).", "thermal_terms": "Ideal gases at 1 bar, of rigid rotors with unscaled harmonic vibrations, each in one conformer. The entropy of modes under about 100 cm⁻¹ is damped by Grimme's formula. All the methods share these terms.", "rates": "Transition-state theory from the free reactants over each saddle, with Eckart's tunnelling. That is in series with their meeting, as hard spheres 5 Å across, and with the products' parting, by detailed balance with such a meeting (or for a single product, with its falling apart at kT/h). They're forward rates, in the limit of high pressure, with any complex in a steady state. An error of 10 kJ/mol changes one eightfold at 300 °C. The shared entropies' error can be tenfold too, and isn't in the spread."}, "known_errors": ["Against measurements on small molecules, ωB97M-V missed three of our five marks. Its reaction enthalpies are off by 7 kJ/mol on average (8%) in 27 cases with no transition metal, which passed, and by 20 (24%) in 14 with one, which missed. Its 16 rates of abstraction are off threefold on average, which passed. Its 12 other rates are off twentyfold, and their changes between like cases by 106%, which missed. The worst are its only two of transition metals: Ti(NMe2)4 with NH3 is ten million times too slow, for no known reason, and Fe(CO)4 with H2, which changes spin, 20,000 times too fast. Its 20 activation energies are off by 7 kJ/mol (42%), which missed. In that order CCSD(T), which lacks that Ti case, is off by 6%, 16%, elevenfold, eightfold and 21%. Four more cases have no calculated rate. Nearly all the rates are of silanes and germanes, and none is of Mo, W, Ru, Rh or Ir, nor of an exchange between centres, a silylation, an addition to an oxo or a transfer of O.", "In 47 random cases with a rate, most of them small, a separate search from other random starts gave one over ten times higher in 1 (2%), by 300,000 times, and over ten times lower in 2.", "DFT refines only the potential's lowest saddle for a stage, unless that fails. ", "No site's model was checked against a measurement on a surface. So a small difference between two sites may be chance."], "molecules": {"Al(CH3CH(CH3)O)(CH3)2": {"spin": "singlet", "reacting_bonds": ["Al–C 1.95 Å, order 1.08"], "charges_e": ["Al +0.61"], "dipole_D": 0.99, "symmetry_number": 1}, "Si(OH)(OSiH3)3": {"spin": "singlet", "reacting_bonds": ["Si–O 1.63 Å, order 1.34"], "charges_e": ["Si +0.61"], "dipole_D": 0.85, "symmetry_number": 1}, "Al(CH3CH(CH3)O)(CH3)(OH)": {"spin": "singlet", "reacting_bonds": ["Al–O 1.71 Å, order 1.19"], "charges_e": ["Al +0.64"], "dipole_D": 1.19, "symmetry_number": 1}, "Si(CH3)(OSiH3)3": {"spin": "singlet", "reacting_bonds": ["Si–C 1.84 Å, order 1.22"], "charges_e": ["Si +0.57"], "dipole_D": 0.15, "symmetry_number": 3}}, "reaction_enthalpy_at_298_K_kJ_mol": {"ωB97M-V": -34.6, "PW6B95-D3(BJ)": -37.7, "PBE0-D3(BJ)": -35.1, "r²SCAN-D4": -34.1, "CCSD(T)": -32.2, "range": "5.5 kJ/mol, 16% of their mean size", "signs": "agree"}, "of_which_zero_point_kJ_mol": 4.6, "reaction_entropy_at_298_K_J_mol_K": -41.3, "ωB97M-V_reaction_free_energy_at_1_bar_kJ_mol": {"100 °C": -19.9, "200 °C": -16.9, "300 °C": -14.1, "400 °C": -11.4}, "paths": [{"whole_spin": "singlet", "tries": 248, "path": "The lowest found. A lower one may exist.", "stages": [{"saddle_between": "the reactants' complex and the products' complex, by descents on the potential, whose saddle is like this one", "imaginary_mode_cm-1": "76i", "enthalpy_over_the_free_reactants_at_298_K_kJ_mol": {"ωB97M-V": 16.6, "PW6B95-D3(BJ)": 10.4, "PBE0-D3(BJ)": 12.8, "r²SCAN-D4": 14.5, "range": "6.2 kJ/mol, 46% of their mean size", "signs": "agree"}, "of_which_zero_point_kJ_mol": 13.1, "entropy_at_298_K_J_mol_K": -271.9, "parting": ["Al–C 2.32 Å, order 0.33", "Si–O 1.86 Å, order 0.71"], "forming": ["Al–O 1.78 Å, order 0.76", "Si–C 1.98 Å, order 0.92"], "charge_on_the_first_reactants_atoms_e": 0.2, "structure_Å": "Al 0.00 0.00 0.00; C -0.63 -2.16 -0.54; H -1.23 -1.27 -0.85; H 0.18 -2.32 -1.26; H -1.40 -2.93 -0.74; C 1.57 0.27 -1.08; H 1.31 0.36 -2.15; H 2.10 1.20 -0.81; H 2.30 -0.56 -0.99; C -2.30 1.57 2.08; H -1.59 2.40 2.23; H -3.24 1.83 2.58; H -1.89 0.67 2.58; C -2.51 1.31 0.59; H -2.96 2.21 0.14; C -3.46 0.13 0.35; H -3.07 -0.79 0.82; H -3.59 -0.04 -0.73; H -4.45 0.34 0.79; O -1.28 1.10 -0.07; O 0.21 -0.86 1.55; H 0.67 -0.68 2.37; Si -0.20 -2.66 1.32; O -1.74 -2.74 1.92; Si -2.23 -2.66 3.48; H -1.71 -1.44 4.14; H -3.72 -2.60 3.47; H -1.79 -3.85 4.25; O 0.30 -4.17 0.78; Si -0.02 -5.37 -0.27; H -1.49 -5.45 -0.54; H 0.67 -5.12 -1.57; H 0.45 -6.65 0.29; O 0.76 -2.81 2.72; Si 1.49 -4.17 3.28; H 0.55 -5.32 3.39; H 2.65 -4.56 2.43; H 2.00 -3.84 4.64"}], "lowest_complexes_found": [{"what": "the products' complex", "enthalpy_over_the_free_reactants_at_298_K_kJ_mol": {"ωB97M-V": -135.3, "PW6B95-D3(BJ)": -142.3, "PBE0-D3(BJ)": -137.9, "r²SCAN-D4": -133.5, "range": "8.8 kJ/mol, 6% of their mean size", "signs": "agree"}, "entropy_at_298_K_J_mol_K": -256.5, "parting": ["Al–C 3.43 Å, order 0.03", "Si–O 3.83 Å, order 0.00"], "forming": ["Al–O 1.72 Å, order 1.24", "Si–C 1.84 Å, order 1.24"], "other_bonds_between_the_two": ["Al–O 1.87 Å, order 0.59", "O–Si 1.93 Å, order 0.56"], "charge_on_the_first_reactants_atoms_e": 0.27}, {"what": "the reactants' complex", "enthalpy_over_the_free_reactants_at_298_K_kJ_mol": {"ωB97M-V": -99.3, "PW6B95-D3(BJ)": -99.8, "PBE0-D3(BJ)": -96.3, "r²SCAN-D4": -96.7, "range": "3.5 kJ/mol, 4% of their mean size", "signs": "agree"}, "entropy_at_298_K_J_mol_K": -253.2, "parting": ["Al–C 1.96 Å, order 1.15", "Si–O 1.61 Å, order 1.38"], "forming": ["Al–O 3.47 Å, order 0.03", "Si–C 4.27 Å, order 0.00"], "other_bonds_between_the_two": ["Al–O 1.96 Å, order 0.46"], "charge_on_the_first_reactants_atoms_e": -0.14}]}], "rates": {"°C": [100, 200, 300, 400], "log10_rate_constant_cm3_per_molecule_and_s": {"ωB97M-V": [-22.8, -22.0, -21.4, -21.0], "PW6B95-D3(BJ)": [-22.0, -21.3, -20.9, -20.5], "PBE0-D3(BJ)": [-22.3, -21.6, -21.1, -20.7], "r²SCAN-D4": [-22.5, -21.8, -21.3, -20.8], "range": [0.8, 0.7, 0.5, 0.5]}, "ωB97M-V_log10_chance_per_collision": [-13.2, -12.5, -12.0, -11.6], "ωB97M-V_limited_at_300_°C_by": "a saddle", "ωB97M-V_tunnelling_factor_at_the_highest_saddle": [1.0, 1.0, 1.0, 1.0]}, "run_times": ["search over shapes, conformers and spins, with the learned potential OrbMol-v2, 4 runs (18 to 20 atoms): 65 to 109 s each on 4 vCPUs (AMD EPYC).", "ωB97X-D3(BJ) relaxations and vibrations, and single points in four functionals, in PySCF, 2 runs (18 to 20 atoms): 725 to 726 s each on 8 vCPUs (AMD EPYC).", "ωB97X-D3(BJ) relaxations and vibrations, and single points in four functionals, in PySCF, 2 runs (18 to 20 atoms): 697 to 841 s each on 16 vCPUs (AMD EPYC).", "search for a reaction's path, with the learned potential OrbMol-v2, 2 runs (38 atoms): 2,418 to 3,005 s each on 16 vCPUs (AMD EPYC, Intel Xeon).", "ωB97X-D3(BJ) saddle search and vibrations, and single points in four functionals, in PySCF (38 atoms): 12,915 s on 32 vCPUs (Intel Xeon).", "ωB97X-D3(BJ) relaxation of a complex, its vibrations, and single points in four functionals, in PySCF, 2 runs (38 atoms): 6,204 to 8,294 s each on 32 vCPUs (AMD EPYC).", "CCSD(T) in a triple-zeta basis, and MP2 in that and a quadruple-zeta one, in PySCF, 2 runs (18 to 20 atoms): 2,099 to 2,549 s each on 16 vCPUs (Intel Xeon).", "CCSD(T) in a triple-zeta basis, and MP2 in that and a quadruple-zeta one, in PySCF, 2 runs (18 to 20 atoms): 2,773 to 6,911 s each on 32 vCPUs (AMD EPYC, Intel Xeon)."]}